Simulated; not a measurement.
{"series": "Defects on a site of La in hexagonal La2O3, at the charge +2", "what_changes": "the guest", "about": "These values are gathered from the members' own records, and the series may have further members that aren't given here. A pair of members is compared in the methods that have both. The methods disagree on it if two put it in opposite orders, each by more than any stated margin, and it's otherwise too close to tell if one is within that margin. Signs are counted likewise. A percentage is null where the mean size is within the margin. Agreement between methods doesn't show that they're right.", "quantities": [{"quantity": "the relaxation volume with the Fermi level tied to the conduction band's edge, in Å³", "methods_and_checks": ["Plane-wave PAW DFT, from supercells' stresses, with each method on its own lattice. Against measurements, and as a share of their mean size, HSE06 missed the volumes of 12 dopants in Si, Ge, GaAs and diamond by 20% on average, the pressure shifts of 16 levels in Si, Ge, GaAs and InP by 19%, and the traceless dipoles of 6 defects in Si and diamond by 26%, with every clear sign right. Most of those levels' shifts are largely the band's own. No other host was checked, and so no oxide or nitride."], "members": [{"member": "Bi on a site of La", "HSE06": 6.7, "DD-r²SCAN": 4.6, "r²SCAN": 5.7}, {"member": "Fe on a site of La", "HSE06": 0.9, "DD-r²SCAN": -0.1, "r²SCAN": -1.1}, {"member": "Mn on a site of La", "HSE06": 6.8, "DD-r²SCAN": 4.5, "r²SCAN": 4.6}, {"member": "Sb on a site of La", "HSE06": 3.2, "DD-r²SCAN": 1.0, "r²SCAN": 1.9}, {"member": "Ti on a site of La", "HSE06": 3.8, "DD-r²SCAN": 2.2, "r²SCAN": 1.7}, {"member": "vanadium on a site of La", "HSE06": 7.7, "DD-r²SCAN": 5.4, "r²SCAN": 5.6}], "agreement": {"margin": 0.7, "all methods": {"on_each_member's_sign": {"agree": 5, "disagree": 1}, "on_each_pair's_order": {"agree": 12, "disagree": 0, "too_close_to_tell": 3}}, "DD-r²SCAN against HSE06": {"on_each_member's_sign": {"agree": 5, "disagree": 0, "too_close_to_tell": 1}, "on_each_pair's_order": {"agree": 13, "disagree": 0, "too_close_to_tell": 2}, "mean_difference": -1.92, "mean_absolute_difference_as_percent_of_the_mean_size": 39.5, "mean_absolute_difference_in_changes_between_members_as_percent_of_their_mean_size": 18.2}, "r²SCAN against HSE06": {"on_each_member's_sign": {"agree": 5, "disagree": 1}, "on_each_pair's_order": {"agree": 12, "disagree": 0, "too_close_to_tell": 3}, "mean_difference": -1.78, "mean_absolute_difference_as_percent_of_the_mean_size": 36.8, "mean_absolute_difference_in_changes_between_members_as_percent_of_their_mean_size": 17.8}}}]}